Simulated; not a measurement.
{"material": "P4₂/mnm RuO₂(101) on P6₃/mmc CaIn₂P₂(0001)", "family": "metals on semiconductors and insulators", "design": {"substrate": "CaIn2P2", "film": "RuO2", "fit": 1}, "method": "One abrupt interface between two stoichiometric slabs in vacuum, at 0 K, with the film strained to the substrate. Indices are on the axes of each space group's standard setting. Each crystal was relaxed beforehand in r²SCAN+rVV10 in VASP. The learned potential PET-MAD ranked its faces and endings, and with D3 chose the arrangement, and but for magnetic metals and some other magnets set the film's thinning and inner displacements and each slab's far face, which DFT holds as they are. r²SCAN+rVV10 in our DFT code (PAW, 480 eV, dipole correction) relaxed up to 6 Å on each side of the interface, and the same atoms of each slab alone, for up to three pairs of endings. The values are those of the pair with the highest work of separation less the cost of its two cuts, which is the potential's less what the bare slabs gain in DFT. Band edges are those of the unstrained bulk crystals in HSE06, plus any spin–orbit shift from r²SCAN in VASP, lined up by the atoms' potentials in each slab's middle, and followed to the interface along any field there.", "check_against_measurements": {"summary": "The barriers were compared with published measurements on 249 pairs, whatever face was measured and with a pair's two barriers related by its measured gap, and were 0.45 eV off for electrons and 0.53 for holes (root mean square), with the largest misses on wide gaps. Their differences between two substrates under one metal beat predicting none, though for electrons only narrowly without the gaps of over 5 eV, but those between two metals on one substrate didn't: they were 0.44 eV off against 0.38, though 70% of those measured at 0.2 eV or more had the right sign. The works were compared with those of 62 pairs, mostly from liquid drops on ceramics or glass and then raised by 28% (the median by which the solid metals' calculated surface energies exceed their liquids' measured surface tensions), and were 0.76 J/m² too high on average, most of all on nitrides, SiC and diamond, and their differences were worse than predicting none (1.04 against 0.54 J/m²). The dipole is unchecked. Where two metals' barriers were calculated to differ by 0.65 eV or more, the measured difference was typically a third of that, so a ranking of metals is the calculation's, and may not hold in real contacts. The 25 electron barriers that were calculated at 0.6 eV or less, with 1.5 eV or more for holes, were 0.5 eV too low on average. About a fifth of the library was added after this comparison: most of its magnets, ordered alloys and semimetals, every crystal of over 24 atoms, and those with Pr, Nd or a noble gas. Eleven electron barriers with those metals, seven of them Cr's, were then 0.77 eV off, or 0.43 without Cr on BN, which was 2.2 eV too low. Three more were stopped unfinished.", "properties": {"electron barrier": {"bar": "missed, with an error in a change of substrate of 0.63 eV, against a bar of 0.40 and 1.31 for predicting no change", "least_change_taken_as_resolved": "0.65 eV"}, "hole barrier": {"bar": "missed, with an error in a change of substrate of 0.80 eV, against a bar of 0.40 and 1.71 for predicting no change", "least_change_taken_as_resolved": "0.8 eV"}}, "failed": {"a barrier's change between two metals on one substrate": "an error of 0.44 eV, against a bar of 0.40 and 0.38 for predicting no change", "work of separation": "an error in a change of 1.04 J/m², against a bar of 0.45 and 0.54 for predicting no change"}}, "known_limit": "Against measurements of liquid metals on crystals with a gap, this method's works of separation did worse than predicting no change. They are those of ideal, clean faces, and can be many times the measured ones, above all on diamond, SiC and nitrides.", "warnings": ["Nothing tests how far the two crystals would react in time, or whether this interface could be grown. Other faces, endings or oxygen contents can give very different values."], "caution": "Some of these results are doubtful; see the notes after them.", "substrate": {"formula": "CaIn2P2", "space_group": "P6_3/mmc", "lattice_lengths_A": [4.036, 4.036, 17.422], "face": "(0001)", "cells_in_the_ending": 1, "outer_planes_before_relaxing": "In, P at 1.2 Å, Ca at 3.0 Å", "on_the_relaxed_bare_face": "each element's outermost atom lies at a depth of 0.0 Å for In, 1.6 Å for P and 3.5 Å for Ca", "hse06_gap_eV": 1.14, "r2scan_rvv10_gap_without_spin_orbit_coupling_eV": 0.86, "spin_orbit_coupling_included": true, "bare_ionisation_energy_eV": 4.45, "bare_electron_affinity_eV": 3.31}, "film": {"formula": "RuO2", "space_group": "P4_2/mnm", "lattice_lengths_A": [4.469, 4.469, 3.11], "face": "(101)", "cells_in_the_ending": 1, "outer_planes_before_relaxing": "O₂, Ru₂ at 0.8 Å, O₂ at 1.6 Å, O₂ at 2.6 Å", "on_the_relaxed_bare_face": "each element's outermost atom lies at a depth of 0.0 Å for O and 0.7 Å for Ru", "note": "The lattice lengths are the unstrained crystal's, and the bare levels the strained film's.", "bare_work_function_eV": 5.28}, "fit": "4 cells of RuO₂(101) on 7 of CaIn₂P₂(0001), with [12-1] along [5-4-10], in 98.7 Å² and 225 atoms; the film is strained by +3.5% and −1.9% in the plane and −0.7% along its normal", "values": {"electron_barrier_eV": 1.13, "hole_barrier_eV": 0.01, "work_of_separation_J_per_m2": 1.86, "shortest_distance_across_A": 2.09, "interface_dipole_eV": 0.83}, "standard_errors": {}, "definitions": {"electron_barrier_eV": "The substrate's conduction edge less the Fermi level.", "hole_barrier_eV": "The Fermi level less the substrate's valence edge.", "work_of_separation_J_per_m2": "The energy to part the interface into two relaxed slabs, with the film still strained.", "shortest_distance_across_A": "The shortest distance between an atom of the substrate and one of the film.", "interface_dipole_eV": "How far joining raises the film's levels against the substrate's, from where a common vacuum level puts them."}, "search": ["the learned potential PET-MAD, with D3's dispersion, relaxed 32 placings, and has a work of separation of 1.78 J/m² for this one", "CaIn₂P₂ ends, before relaxing and in one cell of its face, in In, P at 1.2 Å, Ca at 3.0 Å", "RuO₂ ends, before relaxing and in one cell of its face, in O₂, Ru₂ at 0.8 Å, O₂ at 1.6 Å, O₂ at 2.6 Å"], "other_endings": [], "bonding": "shortest distance across 2.09 Å (O–In, the film's atom first); contacts within 1.17 times their covalent radii and 0.7 Å of both atoms' shortest: O–In 9.1 per nm² at 2.09–2.42 Å, Ru–In 3.0 per nm² at 2.73–3.25 Å", "structure": {"cell_A": [[-2.018, 10.485, 0.0], [-8.071, -6.99, 0.0], [0.0, 0.0, 50.4]], "symbols": "In P Ca P In In P Ca P In In P Ca P In In P Ca P In In P Ca P In In P Ca P In In P Ca P In In P Ca P In In P Ca P In In P Ca P In In P Ca P In In P Ca P In In P Ca P In In P Ca P In In P Ca P In In P Ca P In In P Ca P In In P Ca P In In P Ca P In In P Ca P In In P Ca P In O O Ru Ru O O O O Ru Ru O O O O Ru Ru O O O O Ru Ru O O O O Ru Ru O O O O Ru Ru O O O O Ru Ru O O O O Ru Ru O O O O Ru Ru O O O O Ru Ru O O O O Ru Ru O O O O Ru Ru O O O O Ru Ru O O O O Ru Ru O O O O Ru Ru O O O O Ru Ru O O O O Ru Ru O O O O Ru Ru O O O O Ru Ru O O O O Ru Ru O O", "substrate_atoms": 105, "positions_from_the_learned_potential_A": [[-4.04, -2.33, 6.87], [-6.05, -1.16, 8.13], [-6.05, -3.49, 9.85], [-4.04, -2.33, 11.67], [-6.05, -1.16, 12.85], [-6.05, -1.16, 15.63], [-4.04, -2.33, 16.8], [-6.05, -3.49, 18.59], [-6.05, -1.16, 20.38], [-4.04, -2.33, 21.56], [-4.04, -2.33, 24.34], [-6.05, -1.16, 25.52], [-6.08, -3.46, 27.29], [-3.93, -2.16, 29.3], [-6.12, -1.09, 30.05], [-6.05, 1.16, 6.87], [-8.07, 2.33, 8.13], [-8.07, 0.0, 9.85], [-6.05, 1.16, 11.67], [-8.07, 2.33, 12.85], [-8.07, 2.33, 15.63], [-6.05, 1.16, 16.8], [-8.07, 0.0, 18.59], [-8.07, 2.33, 20.38], [-6.05, 1.16, 21.56], [-6.05, 1.16, 24.34], [-8.07, 2.33, 25.52], [-8.07, -0.04, 27.28], [-6.2, 1.31, 29.2], [-8.18, 2.6, 30.36], [-2.02, 1.16, 6.87], [-4.03, 2.33, 8.13], [-4.03, 0.0, 9.85], [-2.02, 1.16, 11.67], [-4.04, 2.33, 12.85], [-4.04, 2.33, 15.63], [-2.02, 1.16, 16.8], [-4.04, 0.0, 18.59], [-4.04, 2.33, 20.38], [-2.02, 1.16, 21.56], [-2.02, 1.16, 24.34], [-4.04, 2.33, 25.52], [-4.01, 0.03, 27.35], [-1.97, 1.1, 29.24], [-4.05, 2.25, 30.3], [-4.04, 4.66, 6.87], [-6.05, 5.83, 8.13], [-6.05, 3.5, 9.85], [-4.04, 4.66, 11.67], [-6.05, 5.82, 12.85], [-6.05, 5.82, 15.63], [-4.04, 4.66, 16.8], [-6.05, 3.49, 18.59], [-6.05, 5.82, 20.38], [-4.04, 4.66, 21.56], [-4.04, 4.66, 24.34], [-6.05, 5.82, 25.52], [-6.08, 3.5, 27.26], [-4.08, 4.61, 29.08], [-6.12, 5.87, 29.98], [-8.07, 4.66, 6.87], [-8.07, -4.66, 8.13], [-8.07, -6.99, 9.85], [-8.07, 4.66, 11.67], [-8.07, -4.66, 12.85], [-8.07, -4.66, 15.63], [-8.07, 4.66, 16.8], [0.0, 0.0, 18.59], [-8.07, -4.66, 20.38], [-8.07, 4.66, 21.56], [-8.07, 4.66, 24.34], [-8.07, -4.66, 25.52], [-2.02, 10.46, 27.3], [-8.12, 4.73, 28.92], [-8.05, -4.61, 30.48], [-8.07, -2.33, 6.87], [-2.02, 5.83, 8.13], [-2.02, 3.5, 9.85], [-8.07, -2.33, 11.67], [-2.02, 5.82, 12.85], [-2.02, 5.82, 15.63], [-8.07, -2.33, 16.8], [-2.02, 3.49, 18.59], [-2.02, 5.82, 20.38], [-8.07, -2.33, 21.56], [-8.07, -2.33, 24.34], [-2.02, 5.82, 25.52], [-2.01, 3.47, 27.33], [-8.1, -2.39, 29.03], [-2.06, 5.75, 30.32], [-2.02, 8.15, 6.87], [-2.02, -1.16, 8.13], [-4.03, 6.99, 9.85], [-2.02, 8.15, 11.67], [-2.02, -1.16, 12.85], [-2.02, -1.16, 15.63], [-2.02, 8.15, 16.8], [-4.04, 6.99, 18.59], [-2.02, -1.16, 20.38], [-2.02, 8.15, 21.56], [-2.02, 8.15, 24.34], [-2.02, -1.16, 25.52], [-4.02, 7.0, 27.33], [-1.9, 8.05, 29.01], [-1.6, -1.19, 30.41], [-5.34, -3.11, 43.53], [-3.6, -1.05, 43.53], [-5.27, -1.4, 42.82], [-1.89, -1.23, 42.82], [-4.5, 7.41, 42.11], [-6.18, 5.27, 42.12], [-2.52, -0.79, 41.06], [-4.93, -2.09, 41.06], [-2.69, 1.01, 40.34], [-3.17, -2.51, 40.34], [-5.86, 6.28, 39.57], [-3.46, 7.58, 39.57], [-3.92, -1.96, 38.57], [-2.25, 0.22, 38.57], [-4.03, -0.18, 37.81], [-4.54, -3.67, 37.81], [-3.16, 8.6, 37.03], [-4.81, 6.42, 37.04], [-5.24, -3.14, 36.05], [-3.6, -0.95, 36.04], [-5.39, -1.36, 35.29], [-1.86, -1.34, 35.25], [-4.54, 7.43, 34.5], [-6.17, 5.22, 34.55], [-2.64, -0.81, 33.5], [-5.0, -2.19, 33.54], [-6.84, -2.58, 32.88], [-3.28, -2.57, 32.79], [-5.93, 6.19, 32.02], [-3.55, 7.76, 31.92], [-1.31, 0.38, 43.53], [-7.63, -4.54, 43.53], [-1.24, 2.1, 42.82], [-5.93, -4.72, 42.82], [-8.53, 3.91, 42.11], [-2.14, 8.77, 42.12], [-6.56, -4.28, 41.06], [-0.89, 1.41, 41.06], [-6.73, -2.48, 40.34], [-7.21, -6.01, 40.34], [-9.89, 2.78, 39.57], [-7.49, 4.09, 39.57], [-7.95, -5.46, 38.57], [-6.28, -3.28, 38.57], [-8.07, -3.67, 37.81], [-0.5, -0.18, 37.81], [-7.19, 5.1, 37.06], [-8.84, 2.92, 37.05], [-1.19, 0.36, 36.03], [-7.64, -4.44, 36.05], [-1.34, 2.15, 35.27], [-5.9, -4.87, 35.29], [-8.55, 3.92, 34.56], [-2.12, 8.77, 34.48], [-6.63, -4.35, 33.55], [-0.93, 1.36, 33.49], [-2.76, 1.01, 32.82], [-7.28, -5.99, 32.71], [-9.87, 2.77, 31.76], [-7.55, 3.96, 32.0], [-4.33, 3.88, 43.53], [-2.59, 5.94, 43.53], [-4.26, 5.59, 42.82], [-8.95, -1.23, 42.82], [-1.47, 3.91, 42.11], [-3.15, 1.78, 42.12], [-1.51, 6.2, 41.06], [-3.92, 4.9, 41.06], [-1.69, 8.0, 40.34], [-2.16, 4.48, 40.34], [-2.83, 2.78, 39.57], [-8.5, -2.9, 39.57], [-2.91, 5.03, 38.57], [-9.31, 0.22, 38.57], [-3.02, 6.81, 37.81], [-3.53, 3.32, 37.81], [-8.21, -1.88, 37.06], [-1.77, 2.91, 37.06], [-4.22, 3.86, 36.03], [-2.61, 6.06, 36.04], [-4.38, 5.64, 35.26], [-8.95, -1.34, 35.29], [-1.55, 3.95, 34.6], [-3.13, 1.73, 34.55], [-1.62, 6.19, 33.54], [-3.98, 4.87, 33.46], [-5.82, 4.41, 32.84], [-2.22, 4.49, 32.73], [-2.87, 2.8, 31.99], [-8.54, -2.95, 32.14], [-8.37, 0.38, 43.53], [-6.63, 2.45, 43.53], [-8.3, 2.1, 42.82], [-4.92, 2.27, 42.82], [-5.51, 0.42, 42.11], [-7.19, -1.72, 42.12], [-5.55, 2.71, 41.06], [-7.96, 1.41, 41.06], [-5.72, 4.51, 40.34], [-6.2, 0.98, 40.34], [-6.87, -0.71, 39.57], [-4.47, 0.59, 39.57], [-6.95, 1.53, 38.57], [-5.28, 3.71, 38.57], [-7.06, 3.32, 37.81], [-7.56, -0.18, 37.81], [-4.17, 1.61, 37.06], [-5.81, -0.56, 37.05], [-8.27, 0.37, 36.04], [-6.63, 2.54, 36.05], [-8.41, 2.15, 35.26], [-4.88, 2.14, 35.28], [-5.53, 0.43, 34.52], [-7.19, -1.73, 34.57], [-5.62, 2.64, 33.53], [-8.0, 1.31, 33.5], [-1.76, 7.96, 32.78], [-6.22, 0.91, 32.78], [-6.8, -0.81, 31.99], [-4.48, 0.72, 31.89]], "relaxed_positions_A": [[-4.04, -2.33, 6.87], [-6.05, -1.16, 8.13], [-6.05, -3.49, 9.85], [-4.04, -2.33, 11.67], [-6.05, -1.16, 12.85], [-6.05, -1.16, 15.63], [-4.04, -2.33, 16.8], [-6.05, -3.49, 18.59], [-6.05, -1.16, 20.38], [-4.04, -2.33, 21.56], [-4.04, -2.33, 24.34], [-6.05, -1.16, 25.52], [-6.08, -3.47, 27.28], [-3.93, -2.17, 29.31], [-6.12, -1.08, 30.06], [-6.05, 1.16, 6.87], [-8.07, 2.33, 8.13], [-8.07, 0.0, 9.85], [-6.05, 1.16, 11.67], [-8.07, 2.33, 12.85], [-8.07, 2.33, 15.63], [-6.05, 1.16, 16.8], [-8.07, 0.0, 18.59], [-8.07, 2.33, 20.38], [-6.05, 1.16, 21.56], [-6.05, 1.16, 24.34], [-8.07, 2.33, 25.52], [-8.07, -0.02, 27.27], [-6.19, 1.31, 29.2], [-8.18, 2.58, 30.36], [-2.02, 1.16, 6.87], [-4.03, 2.33, 8.13], [-4.03, 0.0, 9.85], [-2.02, 1.16, 11.67], [-4.04, 2.33, 12.85], [-4.04, 2.33, 15.63], [-2.02, 1.16, 16.8], [-4.04, 0.0, 18.59], [-4.04, 2.33, 20.38], [-2.02, 1.16, 21.56], [-2.02, 1.16, 24.34], [-4.04, 2.33, 25.52], [-4.01, 0.02, 27.33], [-1.98, 1.11, 29.21], [-4.05, 2.27, 30.29], [-4.04, 4.66, 6.87], [-6.05, 5.83, 8.13], [-6.05, 3.5, 9.85], [-4.04, 4.66, 11.67], [-6.05, 5.82, 12.85], [-6.05, 5.82, 15.63], [-4.04, 4.66, 16.8], [-6.05, 3.49, 18.59], [-6.05, 5.82, 20.38], [-4.04, 4.66, 21.56], [-4.04, 4.66, 24.34], [-6.05, 5.82, 25.52], [-6.07, 3.5, 27.25], [-4.07, 4.63, 29.1], [-6.14, 5.86, 30.0], [-8.07, 4.66, 6.87], [-8.07, -4.66, 8.13], [-8.07, -6.99, 9.85], [-8.07, 4.66, 11.67], [-8.07, -4.66, 12.85], [-8.07, -4.66, 15.63], [-8.07, 4.66, 16.8], [0.0, 0.0, 18.59], [-8.07, -4.66, 20.38], [-8.07, 4.66, 21.56], [-8.07, 4.66, 24.34], [-8.07, -4.66, 25.52], [-2.02, 10.47, 27.3], [-8.11, 4.71, 28.9], [-8.08, -4.6, 30.47], [-8.07, -2.33, 6.87], [-2.02, 5.83, 8.13], [-2.02, 3.5, 9.85], [-8.07, -2.33, 11.67], [-2.02, 5.82, 12.85], [-2.02, 5.82, 15.63], [-8.07, -2.33, 16.8], [-2.02, 3.49, 18.59], [-2.02, 5.82, 20.38], [-8.07, -2.33, 21.56], [-8.07, -2.33, 24.34], [-2.02, 5.82, 25.52], [-2.01, 3.48, 27.34], [-8.09, -2.36, 29.02], [-2.05, 5.81, 30.33], [-2.02, 8.15, 6.87], [-2.02, -1.16, 8.13], [-4.03, 6.99, 9.85], [-2.02, 8.15, 11.67], [-2.02, -1.16, 12.85], [-2.02, -1.16, 15.63], [-2.02, 8.15, 16.8], [-4.04, 6.99, 18.59], [-2.02, -1.16, 20.38], [-2.02, 8.15, 21.56], [-2.02, 8.15, 24.34], [-2.02, -1.16, 25.52], [-4.02, 7.0, 27.34], [-1.92, 8.08, 29.0], [-1.63, -1.16, 30.44], [-5.34, -3.12, 43.52], [-3.59, -1.05, 43.52], [-5.27, -1.41, 42.81], [-1.89, -1.24, 42.81], [-4.49, 7.4, 42.1], [-6.18, 5.26, 42.11], [-2.52, -0.8, 41.05], [-4.93, -2.09, 41.05], [-2.69, 1.0, 40.33], [-3.17, -2.52, 40.33], [-5.85, 6.27, 39.56], [-3.45, 7.58, 39.56], [-3.91, -1.97, 38.56], [-2.24, 0.21, 38.56], [-4.03, -0.18, 37.8], [-4.53, -3.68, 37.8], [-3.16, 8.59, 37.03], [-4.81, 6.41, 37.04], [-5.23, -3.14, 36.03], [-3.6, -0.95, 36.02], [-5.39, -1.37, 35.27], [-1.87, -1.36, 35.25], [-4.54, 7.42, 34.5], [-6.17, 5.2, 34.55], [-2.64, -0.82, 33.49], [-5.0, -2.18, 33.52], [-6.85, -2.59, 32.86], [-3.28, -2.59, 32.79], [-5.93, 6.17, 32.05], [-3.55, 7.73, 31.94], [-1.3, 0.38, 43.52], [-7.63, -4.55, 43.52], [-1.23, 2.09, 42.81], [-5.92, -4.73, 42.81], [-8.53, 3.91, 42.1], [-2.14, 8.76, 42.11], [-6.55, -4.29, 41.05], [-0.89, 1.4, 41.05], [-6.73, -2.49, 40.33], [-7.2, -6.02, 40.33], [-9.89, 2.78, 39.56], [-7.49, 4.08, 39.56], [-7.95, -5.47, 38.56], [-6.28, -3.29, 38.56], [-8.06, -3.68, 37.8], [-0.5, -0.18, 37.8], [-7.2, 5.08, 37.06], [-8.85, 2.91, 37.05], [-1.19, 0.36, 36.03], [-7.63, -4.45, 36.03], [-1.34, 2.14, 35.25], [-5.9, -4.88, 35.29], [-8.55, 3.91, 34.56], [-2.13, 8.77, 34.48], [-6.62, -4.35, 33.54], [-0.92, 1.36, 33.47], [-2.76, 0.98, 32.8], [-7.27, -5.98, 32.69], [-9.89, 2.76, 31.77], [-7.54, 3.97, 32.03], [-4.33, 3.87, 43.52], [-2.58, 5.94, 43.52], [-4.26, 5.58, 42.81], [-8.95, -1.24, 42.81], [-1.46, 3.91, 42.1], [-3.15, 1.77, 42.11], [-1.51, 6.19, 41.05], [-3.92, 4.9, 41.05], [-1.68, 7.99, 40.33], [-2.16, 4.47, 40.33], [-2.83, 2.78, 39.56], [-8.5, -2.91, 39.56], [-2.91, 5.02, 38.56], [-9.31, 0.21, 38.56], [-3.02, 6.81, 37.8], [-3.52, 3.31, 37.8], [-8.22, -1.9, 37.05], [-1.78, 2.91, 37.06], [-4.22, 3.85, 36.02], [-2.6, 6.05, 36.03], [-4.38, 5.63, 35.26], [-8.95, -1.35, 35.29], [-1.54, 3.93, 34.59], [-3.12, 1.72, 34.55], [-1.62, 6.18, 33.53], [-3.98, 4.87, 33.46], [-5.81, 4.38, 32.84], [-2.23, 4.5, 32.73], [-2.88, 2.78, 32.0], [-8.56, -2.94, 32.16], [-8.36, 0.38, 43.52], [-6.62, 2.44, 43.52], [-8.29, 2.09, 42.81], [-4.91, 2.26, 42.81], [-5.5, 0.41, 42.1], [-7.18, -1.73, 42.11], [-5.54, 2.7, 41.05], [-7.95, 1.4, 41.05], [-5.72, 4.5, 40.33], [-6.2, 0.97, 40.33], [-6.86, -0.72, 39.56], [-4.46, 0.59, 39.56], [-6.94, 1.52, 38.56], [-5.27, 3.7, 38.56], [-7.05, 3.31, 37.8], [-7.56, -0.18, 37.8], [-4.17, 1.59, 37.05], [-5.82, -0.58, 37.05], [-8.27, 0.36, 36.03], [-6.62, 2.54, 36.03], [-8.41, 2.14, 35.24], [-4.88, 2.12, 35.28], [-5.53, 0.42, 34.52], [-7.19, -1.74, 34.56], [-5.62, 2.63, 33.52], [-7.99, 1.31, 33.49], [-1.75, 7.95, 32.76], [-6.22, 0.89, 32.78], [-6.84, -0.81, 32.01], [-4.49, 0.71, 31.92]], "largest_force_eV_per_A": 0.044}, "notes_on_the_results": {"warnings": ["Alone, the slab of CaIn₂P₂ has states deep in its gap, as a face that isn't fully reconstructed does. Its bare levels, the dipole and the work may therefore be far from a real surface's, and so may the line-up where the crystals hardly bond."]}, "run_times": ["structure search with the learned potential PET-MAD and D3 (225 atoms): 429 s on 16 vCPUs (AMD EPYC).", "r²SCAN+rVV10 potentials and edges of a bulk crystal in our DFT code (10 atoms): 14 s on 16 vCPUs (Intel Xeon).", "HSE06 band edges of a bulk crystal in our DFT code (10 atoms): 13 s on 16 vCPUs (Intel Xeon).", "r²SCAN+rVV10 relaxation of a slab in our DFT code, 3 runs (105 to 225 atoms): 122 to 698 s each on 16 vCPUs (AMD EPYC, Intel Xeon).", "r²SCAN+rVV10 single point of a slab in our DFT code (225 atoms): 561 s on 60 vCPUs (Intel Xeon).", "r²SCAN+rVV10 single point of a slab in our DFT code, 2 runs (105 to 120 atoms): 133 to 669 s each on 16 vCPUs (AMD EPYC, Intel Xeon)."]}